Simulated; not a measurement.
{"material": "Pm-3m RuAl(100) on I4/mmm Ca₄As₂O(001)", "family": "metals on semiconductors and insulators", "design": {"substrate": "Ca4As2O", "film": "RuAl", "fit": 1}, "method": "One abrupt interface between two stoichiometric slabs in vacuum, at 0 K, with the film strained to the substrate. Indices are on the axes of each space group's standard setting. Each crystal was relaxed beforehand in r²SCAN+rVV10 in VASP. The learned potential PET-MAD ranked its faces and endings, and with D3 chose the arrangement, and but for magnetic metals and some other magnets set the film's thinning and inner displacements and each slab's far face, which DFT holds as they are. r²SCAN+rVV10 in our DFT code (PAW, 480 eV, dipole correction) relaxed up to 6 Å on each side of the interface, and the same atoms of each slab alone, for up to three pairs of endings. The values are those of the pair with the highest work of separation less the cost of its two cuts, which is the potential's less what the bare slabs gain in DFT. Band edges are those of the unstrained bulk crystals in HSE06, plus any spin–orbit shift from r²SCAN in VASP, lined up by the atoms' potentials in each slab's middle, and followed to the interface along any field there.", "check_against_measurements": {"summary": "The barriers were compared with published measurements on 249 pairs, whatever face was measured and with a pair's two barriers related by its measured gap, and were 0.45 eV off for electrons and 0.53 for holes (root mean square), with the largest misses on wide gaps. Their differences between two substrates under one metal beat predicting none, though for electrons only narrowly without the gaps of over 5 eV, but those between two metals on one substrate didn't: they were 0.44 eV off against 0.38, though 70% of those measured at 0.2 eV or more had the right sign. The works were compared with those of 62 pairs, mostly from liquid drops on ceramics or glass and then raised by 28% (the median by which the solid metals' calculated surface energies exceed their liquids' measured surface tensions), and were 0.76 J/m² too high on average, most of all on nitrides, SiC and diamond, and their differences were worse than predicting none (1.04 against 0.54 J/m²). The dipole is unchecked. Where two metals' barriers were calculated to differ by 0.65 eV or more, the measured difference was typically a third of that, so a ranking of metals is the calculation's, and may not hold in real contacts. The 25 electron barriers that were calculated at 0.6 eV or less, with 1.5 eV or more for holes, were 0.5 eV too low on average. About a fifth of the library was added after this comparison: most of its magnets, ordered alloys and semimetals, every crystal of over 24 atoms, and those with Pr, Nd or a noble gas. Eleven electron barriers with those metals, seven of them Cr's, were then 0.77 eV off, or 0.43 without Cr on BN, which was 2.2 eV too low. Three more were stopped unfinished.", "properties": {"electron barrier": {"bar": "missed, with an error in a change of substrate of 0.63 eV, against a bar of 0.40 and 1.31 for predicting no change", "least_change_taken_as_resolved": "0.65 eV"}, "hole barrier": {"bar": "missed, with an error in a change of substrate of 0.80 eV, against a bar of 0.40 and 1.71 for predicting no change", "least_change_taken_as_resolved": "0.8 eV"}}, "failed": {"a barrier's change between two metals on one substrate": "an error of 0.44 eV, against a bar of 0.40 and 0.38 for predicting no change", "work of separation": "an error in a change of 1.04 J/m², against a bar of 0.45 and 0.54 for predicting no change"}}, "known_limit": "Against measurements of liquid metals on crystals with a gap, this method's works of separation did worse than predicting no change. They are those of ideal, clean faces, and can be many times the measured ones, above all on diamond, SiC and nitrides. Our DFT code often warns that a k-mesh, which is shifted off Γ, lacks the crystal's symmetry. For 107 bulk crystals with that warning, the HSE06 gaps were within 0.1 eV of VASP's. Its effect on the slabs is untested.", "warnings": ["Nothing tests how far the two crystals would react in time, or whether this interface could be grown. Other faces, endings or oxygen contents can give very different values."], "substrate": {"formula": "Ca4As2O", "space_group": "I4/mmm", "lattice_lengths_A": [4.53, 4.53, 15.358], "face": "(001)", "cells_in_the_ending": 1, "outer_planes_before_relaxing": "Ca, As at 0.5 Å, Ca₂O at 2.6 Å", "on_the_relaxed_bare_face": "each element's outermost atom lies at a depth of 0.0 Å for Ca, 0.4 Å for As and 2.5 Å for O", "hse06_gap_eV": 1.86, "r2scan_rvv10_gap_without_spin_orbit_coupling_eV": 1.55, "spin_orbit_coupling_included": true, "bare_ionisation_energy_eV": 3.9, "bare_electron_affinity_eV": 2.04}, "film": {"formula": "RuAl", "space_group": "Pm-3m", "lattice_lengths_A": [2.979, 2.979, 2.979], "face": "(100)", "cells_in_the_ending": 1, "outer_planes_before_relaxing": "Ru, Al at 1.5 Å, Ru at 3.0 Å", "on_the_relaxed_bare_face": "each element's outermost atom lies at a depth of 0.0 Å for Ru and 1.3 Å for Al", "note": "The lattice lengths are the unstrained crystal's, and the bare levels the strained film's.", "bare_work_function_eV": 4.35}, "fit": "9 cells of RuAl(100) on 4 of Ca₄As₂O(001), with [001] along [010], in 82.1 Å² and 156 atoms; the film is strained by +1.4% and +1.4% in the plane and −1.0% along its normal", "values": {"electron_barrier_eV": 0.75, "hole_barrier_eV": 1.11, "work_of_separation_J_per_m2": 2.3, "shortest_distance_across_A": 2.5, "interface_dipole_eV": 1.56}, "standard_errors": {}, "definitions": {"electron_barrier_eV": "The substrate's conduction edge less the Fermi level.", "hole_barrier_eV": "The Fermi level less the substrate's valence edge.", "work_of_separation_J_per_m2": "The energy to part the interface into two relaxed slabs, with the film still strained.", "shortest_distance_across_A": "The shortest distance between an atom of the substrate and one of the film.", "interface_dipole_eV": "How far joining raises the film's levels against the substrate's, from where a common vacuum level puts them."}, "search": ["the learned potential PET-MAD, with D3's dispersion, relaxed 32 placings of 2 pairs of endings, and has a work of separation of 2.56 J/m² for this one", "Ca₄As₂O ends, before relaxing and in one cell of its face, in Ca, As at 0.5 Å, Ca₂O at 2.6 Å", "RuAl ends, before relaxing and in one cell of its face, in Ru, Al at 1.5 Å, Ru at 3.0 Å"], "other_endings": [], "bonding": "shortest distance across 2.50 Å (Ru–As, the film's atom first); contacts within 1.17 times their covalent radii and 0.7 Å of both atoms' shortest: Ru–As 11.0 per nm² at 2.50–2.82 Å, Ru–Ca 14.6 per nm² at 2.73–3.00 Å, Al–Ca 4.9 per nm² at 3.32 Å", "structure": {"cell_A": [[9.061, 0.0, 0.0], [0.0, 9.061, 0.0], [0.0, 0.0, 46.08]], "symbols": "Ca As Ca Ca O As Ca Ca As Ca Ca O As Ca Ca As Ca Ca O As Ca Ca As Ca Ca O As Ca Ca As Ca Ca O As Ca Ca As Ca Ca O As Ca Ca As Ca Ca O As Ca Ca As Ca Ca O As Ca Ca As Ca Ca O As Ca Ca As Ca Ca O As Ca Ca As Ca Ca O As Ca Ca As Ca Ca O As Ca Al Ru Al Ru Al Ru Al Ru Al Ru Al Ru Al Ru Al Ru Al Ru Al Ru Al Ru Al Ru Al Ru Al Ru Al Ru Al Ru Al Ru Al Ru Al Ru Al Ru Al Ru Al Ru Al Ru Al Ru Al Ru Al Ru Al Ru Al Ru Al Ru Al Ru Al Ru Al Ru Al Ru Al Ru Al Ru Al Ru", "substrate_atoms": 84, "positions_from_the_learned_potential_A": [[0.0, 0.0, 6.86], [2.26, 2.26, 7.27], [2.26, 0.0, 9.38], [9.06, 2.27, 9.38], [9.06, 9.06, 9.34], [2.27, 2.27, 11.48], [0.0, 0.0, 12.01], [2.27, 2.27, 14.43], [0.0, 0.0, 14.96], [0.0, 2.27, 17.06], [2.27, 0.0, 17.06], [2.27, 2.27, 17.06], [4.53, 4.53, 19.16], [2.27, 2.27, 19.69], [0.0, 0.0, 22.11], [2.27, 2.27, 22.64], [2.27, 9.02, 24.6], [9.02, 2.27, 24.6], [9.06, 9.06, 24.66], [2.27, 2.27, 26.52], [4.27, 4.27, 27.19], [0.0, 4.53, 6.86], [2.26, 6.79, 7.27], [2.26, 4.53, 9.38], [9.06, 6.8, 9.38], [9.06, 4.53, 9.34], [2.27, 6.8, 11.48], [0.0, 4.53, 12.01], [2.27, 6.8, 14.43], [0.0, 4.53, 14.96], [0.0, 6.8, 17.06], [2.27, 4.53, 17.06], [2.27, 6.8, 17.06], [4.53, 9.06, 19.16], [2.27, 6.8, 19.69], [0.0, 4.53, 22.11], [2.27, 6.8, 22.64], [2.27, 4.58, 24.6], [9.03, 6.8, 24.8], [9.06, 4.53, 24.66], [2.27, 6.8, 26.91], [4.28, 0.26, 27.19], [4.53, 0.0, 6.86], [6.79, 2.26, 7.27], [6.79, 0.0, 9.38], [4.53, 2.27, 9.38], [4.53, 9.06, 9.34], [6.8, 2.27, 11.48], [4.53, 0.0, 12.01], [6.8, 2.27, 14.43], [4.53, 0.0, 14.96], [4.53, 2.27, 17.06], [6.8, 0.0, 17.06], [6.8, 2.27, 17.06], [9.06, 4.53, 19.16], [6.8, 2.27, 19.69], [4.53, 0.0, 22.11], [6.8, 2.27, 22.64], [6.8, 9.03, 24.79], [4.57, 2.27, 24.6], [4.53, 9.06, 24.66], [6.8, 2.27, 26.91], [0.26, 4.26, 27.19], [4.53, 4.53, 6.86], [6.79, 6.79, 7.27], [6.79, 4.53, 9.38], [4.53, 6.8, 9.38], [4.53, 4.53, 9.34], [6.8, 6.8, 11.48], [4.53, 4.53, 12.01], [6.8, 6.8, 14.43], [4.53, 4.53, 14.96], [4.53, 6.8, 17.06], [6.8, 4.53, 17.06], [6.8, 6.8, 17.06], [9.06, 9.06, 19.16], [6.8, 6.8, 19.69], [4.53, 4.53, 22.11], [6.8, 6.8, 22.64], [6.8, 4.56, 24.8], [4.56, 6.8, 24.8], [4.53, 4.53, 24.66], [6.8, 6.8, 27.1], [0.26, 0.26, 27.19], [6.8, 3.78, 39.22], [5.29, 5.29, 37.99], [6.8, 3.78, 36.42], [5.29, 5.29, 35.0], [6.8, 3.76, 33.53], [5.25, 5.25, 32.08], [6.8, 3.73, 30.65], [5.54, 5.53, 29.24], [0.76, 3.78, 39.22], [8.31, 5.29, 37.99], [0.76, 3.78, 36.42], [8.31, 5.29, 35.0], [0.78, 3.76, 33.53], [8.35, 5.25, 32.08], [0.74, 3.79, 30.45], [8.07, 5.53, 29.25], [3.78, 3.78, 39.22], [2.27, 5.29, 37.99], [3.78, 3.78, 36.42], [2.27, 5.29, 35.0], [3.76, 3.76, 33.53], [2.27, 5.24, 32.04], [3.8, 3.8, 30.44], [2.26, 5.42, 29.09], [6.8, 0.76, 39.22], [5.29, 2.27, 37.99], [6.8, 0.76, 36.42], [5.29, 2.27, 35.0], [6.8, 0.78, 33.53], [5.24, 2.27, 32.04], [6.8, 0.81, 30.65], [5.42, 2.27, 29.09], [0.76, 0.76, 39.22], [8.31, 2.27, 37.99], [0.76, 0.76, 36.42], [8.31, 2.27, 35.0], [0.78, 0.78, 33.53], [8.36, 2.27, 32.04], [0.74, 0.74, 30.45], [8.18, 2.27, 29.09], [3.78, 0.76, 39.22], [2.27, 2.27, 37.99], [3.78, 0.76, 36.42], [2.27, 2.27, 35.0], [3.76, 0.78, 33.54], [2.27, 2.27, 31.98], [3.8, 0.74, 30.44], [2.27, 2.27, 29.02], [6.8, 6.8, 39.22], [5.29, 8.31, 37.99], [6.8, 6.8, 36.42], [5.29, 8.31, 35.0], [6.8, 6.8, 33.58], [5.25, 8.35, 32.08], [6.8, 6.8, 30.95], [5.53, 8.07, 29.24], [0.76, 6.8, 39.22], [8.31, 8.31, 37.99], [0.76, 6.8, 36.42], [8.31, 8.31, 35.0], [0.78, 6.8, 33.53], [8.35, 8.35, 32.08], [0.81, 6.8, 30.65], [8.07, 8.07, 29.25], [3.78, 6.8, 39.22], [2.27, 8.31, 37.99], [3.78, 6.8, 36.42], [2.27, 8.31, 35.0], [3.76, 6.8, 33.53], [2.27, 8.36, 32.05], [3.73, 6.8, 30.64], [2.27, 8.18, 29.09]], "relaxed_positions_A": [[0.0, 0.0, 6.86], [2.26, 2.26, 7.27], [2.26, 0.0, 9.38], [9.06, 2.27, 9.38], [9.06, 9.06, 9.34], [2.27, 2.27, 11.48], [0.0, 0.0, 12.01], [2.27, 2.27, 14.43], [0.0, 0.0, 14.96], [0.0, 2.27, 17.06], [2.27, 0.0, 17.06], [2.27, 2.27, 17.06], [4.53, 4.53, 19.16], [2.27, 2.27, 19.69], [0.0, 0.0, 22.11], [2.27, 2.27, 22.64], [2.27, 9.02, 24.61], [9.02, 2.27, 24.61], [9.06, 9.06, 24.64], [2.27, 2.27, 26.57], [4.29, 4.29, 27.24], [0.0, 4.53, 6.86], [2.26, 6.79, 7.27], [2.26, 4.53, 9.38], [9.06, 6.8, 9.38], [9.06, 4.53, 9.34], [2.27, 6.8, 11.48], [0.0, 4.53, 12.01], [2.27, 6.8, 14.43], [0.0, 4.53, 14.96], [0.0, 6.8, 17.06], [2.27, 4.53, 17.06], [2.27, 6.8, 17.06], [4.53, 9.06, 19.16], [2.27, 6.8, 19.69], [0.0, 4.53, 22.11], [2.27, 6.8, 22.64], [2.27, 4.57, 24.61], [9.03, 6.8, 24.8], [9.06, 4.54, 24.64], [2.27, 6.8, 26.88], [4.29, 0.24, 27.24], [4.53, 0.0, 6.86], [6.79, 2.26, 7.27], [6.79, 0.0, 9.38], [4.53, 2.27, 9.38], [4.53, 9.06, 9.34], [6.8, 2.27, 11.48], [4.53, 0.0, 12.01], [6.8, 2.27, 14.43], [4.53, 0.0, 14.96], [4.53, 2.27, 17.06], [6.8, 0.0, 17.06], [6.8, 2.27, 17.06], [9.06, 4.53, 19.16], [6.8, 2.27, 19.69], [4.53, 0.0, 22.11], [6.8, 2.27, 22.64], [6.8, 9.03, 24.8], [4.57, 2.27, 24.61], [4.54, 9.06, 24.64], [6.8, 2.27, 26.88], [0.24, 4.29, 27.24], [4.53, 4.53, 6.86], [6.79, 6.79, 7.27], [6.79, 4.53, 9.38], [4.53, 6.8, 9.38], [4.53, 4.53, 9.34], [6.8, 6.8, 11.48], [4.53, 4.53, 12.01], [6.8, 6.8, 14.43], [4.53, 4.53, 14.96], [4.53, 6.8, 17.06], [6.8, 4.53, 17.06], [6.8, 6.8, 17.06], [9.06, 9.06, 19.16], [6.8, 6.8, 19.69], [4.53, 4.53, 22.11], [6.8, 6.8, 22.64], [6.8, 4.56, 24.8], [4.56, 6.8, 24.8], [4.54, 4.54, 24.64], [6.8, 6.8, 27.13], [0.24, 0.24, 27.24], [6.8, 3.78, 39.27], [5.29, 5.29, 38.04], [6.8, 3.78, 36.48], [5.29, 5.29, 35.05], [6.8, 3.74, 33.58], [5.25, 5.24, 32.15], [6.8, 3.74, 30.72], [5.55, 5.54, 29.31], [0.76, 3.78, 39.27], [8.31, 5.29, 38.04], [0.76, 3.78, 36.48], [8.31, 5.29, 35.05], [0.79, 3.74, 33.59], [8.35, 5.24, 32.15], [0.73, 3.81, 30.49], [8.06, 5.54, 29.31], [3.78, 3.78, 39.27], [2.27, 5.29, 38.04], [3.78, 3.78, 36.48], [2.27, 5.29, 35.05], [3.75, 3.74, 33.59], [2.27, 5.23, 32.08], [3.81, 3.81, 30.48], [2.27, 5.45, 29.13], [6.8, 0.76, 39.27], [5.29, 2.27, 38.04], [6.8, 0.76, 36.48], [5.29, 2.27, 35.05], [6.8, 0.79, 33.58], [5.23, 2.27, 32.08], [6.8, 0.8, 30.72], [5.45, 2.27, 29.13], [0.76, 0.76, 39.27], [8.31, 2.27, 38.04], [0.76, 0.76, 36.48], [8.31, 2.27, 35.05], [0.79, 0.79, 33.59], [8.37, 2.27, 32.08], [0.73, 0.73, 30.49], [8.15, 2.27, 29.13], [3.78, 0.76, 39.27], [2.27, 2.27, 38.04], [3.78, 0.76, 36.48], [2.27, 2.27, 35.05], [3.75, 0.79, 33.59], [2.27, 2.27, 31.98], [3.81, 0.72, 30.49], [2.27, 2.27, 29.07], [6.8, 6.8, 39.27], [5.29, 8.31, 38.04], [6.8, 6.8, 36.48], [5.29, 8.31, 35.05], [6.8, 6.8, 33.64], [5.25, 8.35, 32.15], [6.8, 6.8, 31.03], [5.55, 8.05, 29.31], [0.76, 6.8, 39.27], [8.31, 8.31, 38.04], [0.76, 6.8, 36.48], [8.31, 8.31, 35.05], [0.79, 6.8, 33.58], [8.35, 8.35, 32.15], [0.8, 6.8, 30.72], [8.05, 8.05, 29.31], [3.78, 6.8, 39.27], [2.27, 8.31, 38.04], [3.78, 6.8, 36.48], [2.27, 8.31, 35.05], [3.74, 6.8, 33.58], [2.27, 8.37, 32.08], [3.74, 6.8, 30.71], [2.27, 8.15, 29.13]], "largest_force_eV_per_A": 0.076}, "run_times": ["structure search with the learned potential PET-MAD and D3 (156 atoms): 178 s on 16 vCPUs (AMD EPYC).", "r²SCAN+rVV10 potentials and edges of a bulk crystal in our DFT code (7 atoms): 5 s on 16 vCPUs (AMD EPYC).", "HSE06 band edges of a bulk crystal in our DFT code (7 atoms): 9 s on 16 vCPUs (AMD EPYC).", "r²SCAN+rVV10 relaxation of a slab in our DFT code, 3 runs (72 to 156 atoms): 34 to 368 s each on 16 vCPUs (AMD EPYC).", "r²SCAN+rVV10 single point of a slab in our DFT code, 3 runs (72 to 156 atoms): 80 to 415 s each on 16 vCPUs (AMD EPYC, Intel Xeon)."]}